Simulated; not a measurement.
{"formula": "BaNi4Sb2", "space_group": "R-3m", "property": "orbital make-up of the electronic states", "method": {"name": "r²SCAN, with Löwdin's projections of the states", "program": "our DFT code", "known_error": "In our tests on 61 crystals, our DFT code and VASP agreed within 0.05 eV on a centre and 1 point on a share nine times in ten, but another choice of orbitals often changes a share by 10 to 60% of itself, and typically moves a centre by 0.1 eV, or by 0.3 for an early metal's d and 0.7 for a metal's p."}, "notes": ["Our DFT code projects the states on free atoms' orbitals, made orthogonal by Löwdin's method, and our own script averages over energy, so counts and shares are approximate.", "A shell's centre is the mean energy of the middle 80% of its filled states, over all its element's atoms, and its marks are the means around their 10% and 90% points. Its count includes its share of the bonds, so a formally empty shell has one too.", "Energies are from the Fermi level, and states are counted down to −12 eV, or −17 for Ba 5p, Sb 5s and Sb 5p. A shell may have gaps between its marks, so its centre is a mean and needn't be a level. Weight in a distant band can pull a mark far out, and the centre too.", "Densities of states are of both spins, and are converged to about 5%, except beside narrow peaks and in dips. Those at the Fermi level are averaged over about 0.1 eV, so beside a steep edge they take in its tail.", "The rest of the states lies in shells that aren't named, such as most elements' outer s, or in no orbital, as between the atoms. Most metals' empty p shells aren't projected on, so their neighbours' counts and shares take in part of that weight.", "The empty d shell of Ba is projected on for the shares, and not for the counts.", "The d shell of Ba is wide enough to take in part of the neighbours' states, so its weight at the Fermi level can be too high.", "These states are calculated without spin–orbit coupling, which would split Ba 5p and Sb 5p."], "values": {"filled_shells": {"Ba 5p": {"electrons_per_atom": 6.0, "centre_eV": -14.18, "lower_mark_eV": -14.5, "upper_mark_eV": -13.5}, "Ni 3d": {"electrons_per_atom": 9.0, "centre_eV": -1.76, "lower_mark_eV": -3.4, "upper_mark_eV": -0.6}, "Sb 5s": {"electrons_per_atom": 1.7, "centre_eV": -10.15, "lower_mark_eV": -11.3, "upper_mark_eV": -6.1}, "Sb 5p": {"electrons_per_atom": 4.0, "centre_eV": -3.78, "lower_mark_eV": -5.9, "upper_mark_eV": -1.2}}, "states_at_the_fermi_level_per_eV_per_atom": 0.5, "mean_states_per_eV_per_atom_in_ranges_from_the_fermi_level": {"−1.5 to 0 eV": 1.82, "−0.3 to 0 eV": 0.67, "0 to 0.3 eV": 0.54, "0 to 1.5 eV": 0.52}, "shares_at_the_fermi_level_percent": {"Ni 3d": 71, "Sb 5p": 15, "Ba 5d": 7, "Sb 5s": 1, "the rest": 6}, "states_at_the_fermi_level_per_eV_per_atom_of_its_element": {"Ba 5d": 0.24, "Ni 3d": 0.63, "Sb 5s": 0.019, "Sb 5p": 0.26}}, "structure": {"cell": {"a": 4.166, "c": 26.471}, "sites": [["Ba", "3a", 0, 0, 0], ["Ni", "6c", 0, 0, 0.1456], ["Ni", "6c", 0, 0, 0.4544], ["Sb", "6c", 0, 0, 0.2401]], "relaxed_in": "r²SCAN", "starting_structure": "a guess, made by putting other elements into a known structure and scaling its cell"}, "ground_state": {"method": "r²SCAN", "program": "our DFT code", "energy_above_hull_meV_per_atom": 53, "magnetic_order": "none"}, "notes_on_the_results": {"notes": ["Within 1.5 eV of the Fermi level the density of states, per eV and atom and averaged over about 0.1 eV, is highest (3.42) at −0.95 eV. It stays above half of that from −1.53 to −0.68 eV, which reaches beyond those 1.5 eV. Within 1.5 eV of the Fermi level it is lowest (0.25) at the upper end of that range."]}, "run_times": {"this_property": ["Our DFT code, r²SCAN single point with density of states, 2 runs (7 atoms, 10×10×10 k-mesh, 18×18×18 k-mesh for the density of states): 33 to 39 s each on 16 vCPUs (AMD EPYC).", "Of these, the runs added for the analysis of the shells (methods run: r²SCAN) used 8.8 vCPU-minutes.", "Of these, the runs added for the analysis of the Fermi level (methods run: r²SCAN) used 10 vCPU-minutes.", "A calculation may also rest on runs that weren't added for it."]}}